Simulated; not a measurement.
{"series": "Paramagnetic pairs with Si on a site of Ge in quartz-type GeO₂, at the charge +1", "what_changes": "its partner (a small v is a vacancy)", "about": "These values are gathered from the members' own records, and the series may have further members that aren't given here. A pair of members is compared in the methods that have both. The methods disagree on it if two put it in opposite orders, each by more than any stated margin, and it's otherwise too close to tell if one is within that margin. Signs are counted likewise. A percentage is null where the mean size is within the margin. Agreement between methods doesn't show that they're right.", "quantities": [{"quantity": "the principal hyperfine coupling of ⁷³Ge, for the shell and along the axis where it's largest in HSE06, in MHz", "methods_and_checks": ["These are calculated by DFT in VASP, in HSE06, a dielectric-dependent PBE0, r²SCAN and PBEsol, all at HSE06's static structure, with no spin–orbit coupling. Even in the hybrids, a small isotropic part can be off by tens of per cent or more for that reason, as each record's tests on radicals show. Each cell has one k-point. For the same spin density a coupling goes as 1/S. Against measured couplings, HSE06's median error in size was 7% for nuclei other than transition-metal guests' own, which passed our check, and 39% for those, which missed it: d³ and d⁵ ions were too small, and the d⁷ and d⁸ ions of Co, Ni and Cu too large."], "members": [{"member": "Al_Ge, S = 1", "HSE06": 6.22, "DD-PBE0": 6.1, "r²SCAN": 6.47, "PBEsol": 5.98}, {"member": "Hf_Ge, S = 1/2", "HSE06": 3.22, "DD-PBE0": 2.66, "r²SCAN": 3.9, "PBEsol": 2.93}], "agreement": {"margin": 1.0, "all methods": {"on_each_member's_sign": {"agree": 2, "disagree": 0}, "on_each_pair's_order": {"agree": 1, "disagree": 0}}, "DD-PBE0 against HSE06": {"on_each_member's_sign": {"agree": 2, "disagree": 0}, "on_each_pair's_order": {"agree": 1, "disagree": 0}, "mean_difference": -0.34, "mean_absolute_difference_as_percent_of_the_mean_size": 7.2, "mean_absolute_difference_in_changes_between_members_as_percent_of_their_mean_size": 14.7}, "r²SCAN against HSE06": {"on_each_member's_sign": {"agree": 2, "disagree": 0}, "on_each_pair's_order": {"agree": 1, "disagree": 0}, "mean_difference": 0.465, "mean_absolute_difference_as_percent_of_the_mean_size": 9.9, "mean_absolute_difference_in_changes_between_members_as_percent_of_their_mean_size": 14.3}, "PBEsol against HSE06": {"on_each_member's_sign": {"agree": 2, "disagree": 0}, "on_each_pair's_order": {"agree": 1, "disagree": 0}, "mean_difference": -0.265, "mean_absolute_difference_as_percent_of_the_mean_size": 5.6, "mean_absolute_difference_in_changes_between_members_as_percent_of_their_mean_size": 1.7}}}, {"quantity": "the principal hyperfine coupling of ¹⁷O, for the shell and along the axis where it's largest in HSE06, in MHz", "methods_and_checks": ["These are calculated by DFT in VASP, in HSE06, a dielectric-dependent PBE0, r²SCAN and PBEsol, all at HSE06's static structure, with no spin–orbit coupling. Even in the hybrids, a small isotropic part can be off by tens of per cent or more for that reason, as each record's tests on radicals show. Each cell has one k-point. For the same spin density a coupling goes as 1/S. Against measured couplings, HSE06's median error in size was 7% for nuclei other than transition-metal guests' own, which passed our check, and 39% for those, which missed it: d³ and d⁵ ions were too small, and the d⁷ and d⁸ ions of Co, Ni and Cu too large."], "members": [{"member": "Al_Ge, S = 1", "HSE06": -153.0, "DD-PBE0": -164.0, "r²SCAN": -154.0, "PBEsol": -94.2}, {"member": "Hf_Ge, S = 1/2", "HSE06": -275.0, "DD-PBE0": -304.0, "r²SCAN": -243.0, "PBEsol": -141.0}], "agreement": {"margin": 1.0, "all methods": {"on_each_member's_sign": {"agree": 2, "disagree": 0}, "on_each_pair's_order": {"agree": 1, "disagree": 0}}, "DD-PBE0 against HSE06": {"on_each_member's_sign": {"agree": 2, "disagree": 0}, "on_each_pair's_order": {"agree": 1, "disagree": 0}, "mean_difference": -20.0, "mean_absolute_difference_as_percent_of_the_mean_size": 9.3, "mean_absolute_difference_in_changes_between_members_as_percent_of_their_mean_size": 14.8}, "r²SCAN against HSE06": {"on_each_member's_sign": {"agree": 2, "disagree": 0}, "on_each_pair's_order": {"agree": 1, "disagree": 0}, "mean_difference": 15.5, "mean_absolute_difference_as_percent_of_the_mean_size": 7.7, "mean_absolute_difference_in_changes_between_members_as_percent_of_their_mean_size": 27.0}, "PBEsol against HSE06": {"on_each_member's_sign": {"agree": 2, "disagree": 0}, "on_each_pair's_order": {"agree": 1, "disagree": 0}, "mean_difference": 96.4, "mean_absolute_difference_as_percent_of_the_mean_size": 45.0, "mean_absolute_difference_in_changes_between_members_as_percent_of_their_mean_size": 61.6}}}]}